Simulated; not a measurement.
{"material": "Pnma HfSi(001) on I4/mmm Bi₂O₂Te(112)", "family": "metals on semiconductors and insulators", "design": {"substrate": "Bi2O2Te", "film": "HfSi", "fit": 1}, "method": "One abrupt interface between two stoichiometric slabs in vacuum, at 0 K, with the film strained to the substrate. Indices are on the axes of each space group's standard setting. Each crystal was relaxed beforehand in r²SCAN+rVV10 in VASP. The learned potential PET-MAD ranked its faces and endings, and with D3 chose the arrangement, and but for magnetic metals and some other magnets set the film's thinning and inner displacements and each slab's far face, which DFT holds as they are. r²SCAN+rVV10 in our DFT code (PAW, 480 eV, dipole correction) relaxed up to 6 Å on each side of the interface, and the same atoms of each slab alone, for up to three pairs of endings. The values are those of the pair with the highest work of separation less the cost of its two cuts, which is the potential's less what the bare slabs gain in DFT. Band edges are those of the unstrained bulk crystals in HSE06, plus any spin–orbit shift, lined up by the atoms' potentials in each slab's middle, and followed to the interface along any field there. The spin–orbit shifts of Bi₂O₂Te are HSE06's own, on that build. They're how far the whole zone's edges move, against the mean potential, when the coupling is turned on.", "check_against_measurements": {"summary": "The barriers were compared with published measurements on 249 pairs, whatever face was measured and with a pair's two barriers related by its measured gap, and were 0.45 eV off for electrons and 0.53 for holes (root mean square), with the largest misses on wide gaps. Their differences between two substrates under one metal beat predicting none, though for electrons only narrowly without the gaps of over 5 eV, but those between two metals on one substrate didn't: they were 0.44 eV off against 0.38, though 70% of those measured at 0.2 eV or more had the right sign. The works were compared with those of 62 pairs, mostly from liquid drops on ceramics or glass and then raised by 28% (the median by which the solid metals' calculated surface energies exceed their liquids' measured surface tensions), and were 0.76 J/m² too high on average, most of all on nitrides, SiC and diamond, and their differences were worse than predicting none (1.04 against 0.54 J/m²). The dipole is unchecked. Where two metals' barriers were calculated to differ by 0.65 eV or more, the measured difference was typically a third of that, so a ranking of metals is the calculation's, and may not hold in real contacts. The 25 electron barriers that were calculated at 0.6 eV or less, with 1.5 eV or more for holes, were 0.5 eV too low on average. About a fifth of the library was added after this comparison: most of its magnets, ordered alloys and semimetals, every crystal of over 24 atoms, and those with Pr, Nd or a noble gas. Eleven electron barriers with those metals, seven of them Cr's, were then 0.77 eV off, or 0.43 without Cr on BN, which was 2.2 eV too low. Three more were stopped unfinished.", "properties": {"electron barrier": {"bar": "missed, with an error in a change of substrate of 0.63 eV, against a bar of 0.40 and 1.31 for predicting no change", "least_change_taken_as_resolved": "0.65 eV"}, "hole barrier": {"bar": "missed, with an error in a change of substrate of 0.80 eV, against a bar of 0.40 and 1.71 for predicting no change", "least_change_taken_as_resolved": "0.8 eV"}}, "failed": {"a barrier's change between two metals on one substrate": "an error of 0.44 eV, against a bar of 0.40 and 0.38 for predicting no change", "work of separation": "an error in a change of 1.04 J/m², against a bar of 0.45 and 0.54 for predicting no change"}}, "known_limit": "Against measurements of liquid metals on crystals with a gap, this method's works of separation did worse than predicting no change. They are those of ideal, clean faces, and can be many times the measured ones, above all on diamond, SiC and nitrides. Our DFT code often warns that a k-mesh, which is shifted off Γ, lacks the crystal's symmetry. For 107 bulk crystals with that warning, the HSE06 gaps were within 0.1 eV of VASP's. Its effect on the slabs is untested.", "warnings": ["Nothing tests how far the two crystals would react in time, or whether this interface could be grown. Other faces, endings or oxygen contents can give very different values."], "caution": "Some of these results are doubtful; see the notes after them.", "substrate": {"formula": "Bi2O2Te", "space_group": "I4/mmm", "lattice_lengths_A": [3.98, 3.98, 12.696], "face": "(112)", "cells_in_the_ending": 1, "outer_planes_before_relaxing": "Bi, O₂Te at 0.8 Å, Bi at 1.6 Å, Bi at 2.6 Å", "on_the_relaxed_bare_face": "each element's outermost atom lies at a depth of 0.0 Å for Bi, 0.3 Å for Te and 0.5 Å for O", "hse06_gap_eV": 0.1, "r2scan_rvv10_gap_without_spin_orbit_coupling_eV": 0.18, "spin_orbit_coupling_included": true, "bare_ionisation_energy_eV": 4.63, "bare_electron_affinity_eV": 4.53}, "film": {"formula": "HfSi", "space_group": "Pnma", "lattice_lengths_A": [6.853, 3.761, 5.218], "face": "(001)", "cells_in_the_ending": 1, "outer_planes_before_relaxing": "HfSi, HfSi at 1.3 Å, HfSi at 2.6 Å", "on_the_relaxed_bare_face": "each element's outermost atom lies at a depth of 0.0 Å for Si and 0.1 Å for Hf", "note": "The lattice lengths are the unstrained crystal's, and the bare levels the strained film's.", "bare_work_function_eV": 3.83}, "fit": "3 cells of HfSi(001) on 2 of Bi₂O₂Te(112), with [100] along [11-1], in 78.2 Å² and 150 atoms; the film is strained by +1.3% and −0.2% in the plane and −0.1% along its normal", "values": {"electron_barrier_eV": null, "hole_barrier_eV": null, "work_of_separation_J_per_m2": 1.84, "shortest_distance_across_A": 2.04, "interface_dipole_eV": null}, "standard_errors": {"electron_barrier_eV": null, "hole_barrier_eV": null, "interface_dipole_eV": null}, "definitions": {"electron_barrier_eV": "The substrate's conduction edge less the Fermi level.", "hole_barrier_eV": "The Fermi level less the substrate's valence edge.", "work_of_separation_J_per_m2": "The energy to part the interface into two relaxed slabs, with the film still strained.", "shortest_distance_across_A": "The shortest distance between an atom of the substrate and one of the film.", "interface_dipole_eV": "How far joining raises the film's levels against the substrate's, from where a common vacuum level puts them.", "standard_errors": "Rough allowances for tied endings, a field in a slab, charge in r²SCAN's bands or a semimetal's gap on the k-mesh. They aren't statistical, and leave out the method's own error."}, "search": ["the learned potential PET-MAD, with D3's dispersion, relaxed 32 placings, and has a work of separation of 2.00 J/m² for this one", "Bi₂O₂Te ends, before relaxing and in one cell of its face, in Bi, O₂Te at 0.8 Å, Bi at 1.6 Å, Bi at 2.6 Å", "HfSi ends, before relaxing and in one cell of its face, in HfSi, HfSi at 1.3 Å, HfSi at 2.6 Å"], "other_endings": [], "bonding": "shortest distance across 2.04 Å (Hf–O, the film's atom first); contacts within 1.17 times their covalent radii and 0.7 Å of both atoms' shortest: Hf–O 6.4 per nm² at 2.04–2.15 Å, Si–Te 1.3 per nm² at 2.75 Å, Si–Bi 3.8 per nm² at 2.79–2.91 Å, Hf–Bi 2.6 per nm² at 3.00–3.01 Å, Hf–Te 1.3 per nm² at 3.20 Å", "structure": {"cell_A": [[0.0, 6.944, 0.0], [-11.256, 0.0, 0.0], [0.0, 0.0, 48.0]], "symbols": "Bi O O Te Bi Bi O O Te Bi Bi O O Te Bi Bi O O Te Bi Bi O O Te Bi Bi O O Te Bi Bi O O Te Bi Bi O O Te Bi Bi O O Te Bi Bi O O Te Bi Bi O O Te Bi Bi O O Te Bi Bi O O Te Bi Bi O O Te Bi Bi O O Te Bi Bi O O Te Bi Bi O O Te Bi Bi O O Te Bi Hf Si Si Hf Hf Si Si Hf Hf Si Si Hf Hf Si Si Hf Hf Si Si Hf Hf Si Si Hf Hf Si Si Hf Hf Si Si Hf Hf Si Si Hf Hf Si Si Hf Hf Si Si Hf Hf Si Si Hf Hf Si Si Hf Hf Si Si Hf Hf Si Si Hf", "substrate_atoms": 90, "positions_from_the_learned_potential_A": [[-2.81, 0.49, 6.58], [-1.49, 5.73, 7.01], [-4.14, 5.73, 7.01], [-5.63, 2.13, 6.83], [-2.82, 4.11, 7.71], [-5.63, 6.27, 8.54], [-4.2, 4.5, 9.47], [-1.43, 4.5, 9.47], [-2.82, 1.05, 9.46], [-0.0, 2.87, 10.2], [-2.81, 5.06, 11.25], [-1.41, 3.37, 12.03], [-4.22, 3.37, 12.03], [-5.63, 6.84, 12.03], [-2.81, 1.68, 12.82], [-5.63, 3.92, 13.82], [-4.22, 2.23, 14.61], [-1.41, 2.23, 14.61], [-2.81, 5.7, 14.61], [-0.0, 0.54, 15.39], [-2.81, 2.78, 16.39], [-1.41, 1.09, 17.18], [-4.22, 1.09, 17.18], [-5.63, 4.56, 17.18], [-2.81, 6.34, 17.97], [-5.63, 1.64, 18.96], [-4.22, 6.89, 19.75], [-1.41, 6.89, 19.75], [-2.81, 3.42, 19.75], [-0.0, 5.2, 20.54], [-2.81, 0.5, 21.54], [-1.41, 5.75, 22.32], [-4.22, 5.75, 22.32], [-5.63, 2.28, 22.32], [-2.7, 4.05, 23.11], [-5.62, 6.25, 24.01], [-4.22, 4.57, 24.85], [-1.43, 4.68, 24.98], [-2.88, 1.19, 24.93], [-0.0, 3.21, 26.03], [-2.97, 5.2, 26.68], [-1.48, 3.79, 27.69], [-4.63, 3.82, 27.48], [-5.8, 0.44, 27.99], [-2.77, 1.36, 28.51], [-8.44, 0.49, 6.58], [-7.12, 5.73, 7.01], [-9.77, 5.73, 7.01], [-0.01, 2.13, 6.83], [-8.44, 4.11, 7.71], [-0.0, 6.27, 8.54], [-9.83, 4.5, 9.47], [-7.06, 4.5, 9.47], [-8.44, 1.05, 9.46], [-5.63, 2.87, 10.2], [-8.44, 5.06, 11.25], [-7.04, 3.37, 12.03], [-9.85, 3.37, 12.03], [0.0, 6.84, 12.03], [-8.44, 1.68, 12.82], [-11.26, 3.92, 13.82], [-9.85, 2.23, 14.61], [-7.04, 2.23, 14.61], [-8.44, 5.7, 14.61], [-5.63, 0.54, 15.39], [-8.44, 2.78, 16.39], [-7.04, 1.09, 17.18], [-9.85, 1.09, 17.18], [0.0, 4.56, 17.18], [-8.44, 6.34, 17.97], [-11.26, 1.64, 18.96], [-9.85, 6.89, 19.75], [-7.04, 6.89, 19.75], [-8.44, 3.42, 19.75], [-5.63, 5.2, 20.54], [-8.44, 0.5, 21.54], [-7.04, 5.75, 22.32], [-9.85, 5.75, 22.32], [0.0, 2.28, 22.32], [-8.48, 4.01, 23.03], [-11.2, 6.39, 24.07], [-9.83, 4.67, 24.91], [-6.96, 4.52, 24.87], [-8.45, 1.14, 24.84], [-5.48, 2.84, 25.57], [-8.33, 5.21, 26.5], [-7.28, 3.79, 28.2], [-9.83, 3.89, 27.64], [-0.23, 0.15, 27.27], [-8.76, 1.02, 28.25], [-1.53, 0.77, 41.32], [-3.4, 2.59, 41.42], [-3.4, 5.98, 40.4], [-1.53, 4.01, 40.18], [-3.4, 1.57, 38.85], [-1.53, 6.57, 38.83], [-1.53, 3.11, 37.64], [-3.4, 5.06, 37.6], [-1.53, 0.58, 36.28], [-3.4, 2.53, 36.21], [-3.4, 6.0, 35.06], [-1.53, 4.05, 34.98], [-3.41, 1.6, 33.65], [-1.53, 6.58, 33.64], [-1.52, 3.11, 32.43], [-3.41, 5.06, 32.4], [-1.52, 0.53, 31.15], [-3.45, 2.63, 30.97], [-3.36, 5.87, 29.84], [-1.4, 4.08, 29.69], [-5.28, 0.77, 41.32], [-7.16, 2.59, 41.42], [-7.16, 5.98, 40.4], [-5.28, 4.01, 40.18], [-7.16, 1.57, 38.85], [-5.28, 6.57, 38.83], [-5.28, 3.11, 37.64], [-7.16, 5.06, 37.6], [-5.28, 0.58, 36.28], [-7.16, 2.53, 36.21], [-7.16, 6.0, 35.06], [-5.28, 4.05, 34.98], [-7.15, 1.61, 33.68], [-5.29, 6.6, 33.59], [-5.29, 3.12, 32.43], [-7.16, 5.05, 32.39], [-5.25, 0.54, 31.01], [-7.14, 2.5, 31.03], [-7.3, 6.09, 29.96], [-5.58, 4.05, 29.27], [-9.03, 0.77, 41.32], [-10.91, 2.59, 41.42], [-10.91, 5.98, 40.4], [-9.03, 4.01, 40.18], [-10.91, 1.57, 38.85], [-9.03, 6.57, 38.83], [-9.03, 3.11, 37.64], [-10.91, 5.06, 37.6], [-9.03, 0.58, 36.28], [-10.91, 2.53, 36.21], [-10.91, 6.0, 35.06], [-9.03, 4.05, 34.98], [-10.91, 1.6, 33.7], [-9.02, 6.58, 33.65], [-9.04, 3.11, 32.43], [-10.89, 5.04, 32.44], [-9.08, 0.57, 31.19], [-10.91, 2.52, 30.98], [-10.88, 6.05, 29.84], [-8.99, 3.97, 29.54]], "relaxed_positions_A": [[-2.81, 0.49, 6.58], [-1.49, 5.73, 7.01], [-4.14, 5.73, 7.01], [-5.63, 2.13, 6.83], [-2.82, 4.11, 7.71], [-5.63, 6.27, 8.54], [-4.2, 4.5, 9.47], [-1.43, 4.5, 9.47], [-2.82, 1.05, 9.46], [-0.0, 2.87, 10.2], [-2.81, 5.06, 11.25], [-1.41, 3.37, 12.03], [-4.22, 3.37, 12.03], [-5.63, 6.84, 12.03], [-2.81, 1.68, 12.82], [-5.63, 3.92, 13.82], [-4.22, 2.23, 14.61], [-1.41, 2.23, 14.61], [-2.81, 5.7, 14.61], [0.0, 0.54, 15.39], [-2.81, 2.78, 16.39], [-1.41, 1.09, 17.18], [-4.22, 1.09, 17.18], [-5.63, 4.56, 17.18], [-2.81, 6.34, 17.97], [-5.63, 1.64, 18.96], [-4.22, 6.89, 19.75], [-1.41, 6.89, 19.75], [-2.81, 3.42, 19.75], [0.0, 5.2, 20.54], [-2.81, 0.5, 21.54], [-1.41, 5.75, 22.32], [-4.22, 5.75, 22.32], [-5.63, 2.28, 22.32], [-2.7, 4.07, 23.19], [-5.62, 6.28, 24.01], [-4.22, 4.61, 24.87], [-1.42, 4.68, 24.98], [-2.87, 1.21, 24.92], [-0.03, 3.25, 26.07], [-3.0, 5.27, 26.78], [-1.49, 3.84, 27.73], [-4.63, 3.84, 27.53], [-5.77, 0.48, 27.83], [-2.7, 1.35, 28.53], [-8.44, 0.49, 6.58], [-7.12, 5.73, 7.01], [-9.77, 5.73, 7.01], [-0.01, 2.13, 6.83], [-8.44, 4.11, 7.71], [-0.0, 6.27, 8.54], [-9.83, 4.5, 9.47], [-7.06, 4.5, 9.47], [-8.44, 1.05, 9.46], [-5.63, 2.87, 10.2], [-8.44, 5.06, 11.25], [-7.04, 3.37, 12.03], [-9.85, 3.37, 12.03], [0.0, 6.84, 12.03], [-8.44, 1.68, 12.82], [-11.26, 3.92, 13.82], [-9.85, 2.23, 14.61], [-7.04, 2.23, 14.61], [-8.44, 5.7, 14.61], [-5.63, 0.54, 15.39], [-8.44, 2.78, 16.39], [-7.04, 1.09, 17.18], [-9.85, 1.09, 17.18], [0.0, 4.56, 17.18], [-8.44, 6.34, 17.97], [-11.26, 1.64, 18.96], [-9.85, 6.89, 19.75], [-7.04, 6.89, 19.75], [-8.44, 3.42, 19.75], [-5.63, 5.2, 20.54], [-8.44, 0.5, 21.54], [-7.04, 5.75, 22.32], [-9.85, 5.75, 22.32], [0.0, 2.28, 22.32], [-8.46, 4.03, 23.1], [-11.19, 6.41, 24.09], [-9.83, 4.67, 24.94], [-6.97, 4.55, 24.85], [-8.47, 1.12, 24.81], [-5.45, 2.88, 25.64], [-8.31, 5.21, 26.55], [-7.29, 3.78, 28.27], [-9.82, 3.87, 27.69], [-0.18, 0.03, 27.31], [-8.69, 1.0, 28.27], [-1.55, 0.81, 41.37], [-3.42, 2.62, 41.48], [-3.42, 6.02, 40.45], [-1.55, 4.05, 40.24], [-3.42, 1.61, 38.9], [-1.55, 6.6, 38.88], [-1.55, 3.15, 37.69], [-3.42, 5.1, 37.65], [-1.55, 0.62, 36.34], [-3.42, 2.57, 36.26], [-3.42, 6.04, 35.11], [-1.55, 4.09, 35.03], [-3.43, 1.66, 33.69], [-1.54, 6.63, 33.67], [-1.53, 3.16, 32.49], [-3.41, 5.11, 32.43], [-1.54, 0.58, 31.21], [-3.47, 2.67, 31.01], [-3.37, 5.93, 29.86], [-1.47, 4.1, 29.75], [-5.3, 0.81, 41.37], [-7.17, 2.62, 41.48], [-7.17, 6.02, 40.45], [-5.3, 4.05, 40.24], [-7.17, 1.61, 38.9], [-5.3, 6.6, 38.88], [-5.3, 3.15, 37.69], [-7.17, 5.1, 37.65], [-5.3, 0.62, 36.34], [-7.17, 2.57, 36.26], [-7.17, 6.04, 35.11], [-5.3, 4.09, 35.03], [-7.16, 1.67, 33.71], [-5.3, 6.65, 33.58], [-5.3, 3.19, 32.47], [-7.2, 5.1, 32.43], [-5.26, 0.61, 30.99], [-7.16, 2.55, 31.06], [-7.26, 6.11, 30.01], [-5.57, 4.07, 29.34], [-9.05, 0.81, 41.37], [-10.93, 2.62, 41.48], [-10.93, 6.02, 40.45], [-9.05, 4.05, 40.24], [-10.93, 1.61, 38.9], [-9.05, 6.6, 38.88], [-9.05, 3.15, 37.69], [-10.93, 5.1, 37.65], [-9.05, 0.62, 36.34], [-10.93, 2.57, 36.26], [-10.93, 6.04, 35.11], [-9.05, 4.09, 35.03], [-10.92, 1.66, 33.73], [-9.05, 6.64, 33.68], [-9.06, 3.17, 32.47], [-10.92, 5.09, 32.46], [-9.08, 0.61, 31.21], [-10.93, 2.57, 31.02], [-10.94, 6.12, 29.87], [-8.98, 4.03, 29.57]], "largest_force_eV_per_A": 0.064}, "notes_on_the_results": {"warnings": ["Spin–orbit coupling may close or invert Bi₂O₂Te's gap, so its edges may be out by a few tenths of an eV.", "The Fermi level has reached r²SCAN's own conduction band, whose carriers hold it back, so the barriers are less sure. The edges are read just behind the relaxed atoms.", "The crystals have begun to react or mix, and the values include that. These atoms have lost at least half of their shortest bonds to their own crystal, and are bonded to the other: 2 Bi of Bi₂O₂Te (from O to Si) and 1 O of Bi₂O₂Te (from Bi to Hf).", "The comparison with measurements had no search of the whole zone, and took every spin–orbit shift from r²SCAN, so it doesn't test how the edges of Bi₂O₂Te are found here."], "why_null": "Values of electron_barrier_eV, hole_barrier_eV and interface_dipole_eV that aren't known to be sound are left out."}, "run_times": ["structure search with the learned potential PET-MAD and D3 (150 atoms): 353 s on 16 vCPUs (AMD EPYC).", "r²SCAN+rVV10 potentials and edges of a bulk crystal in our DFT code (5 atoms): 5 s on 16 vCPUs (Intel Xeon).", "HSE06 band edges of a bulk crystal in our DFT code (5 atoms): 6 s on 16 vCPUs (AMD EPYC).", "r²SCAN+rVV10 relaxation of a slab in our DFT code, 3 runs (60 to 150 atoms): 94 to 505 s each on 16 vCPUs (AMD EPYC, Intel Xeon).", "r²SCAN+rVV10 single point of a slab in our DFT code (150 atoms): 401 s on 60 vCPUs (Intel Xeon).", "r²SCAN+rVV10 single point of a slab in our DFT code, 2 runs (60 to 90 atoms): 140 to 480 s each on 16 vCPUs (Intel Xeon).", "HSE06 band edges of Bi₂O₂Te, at listed points and over the zone, in our DFT code (5 atoms): 12 s on 16 vCPUs (AMD EPYC).", "HSE06 band edges of Bi₂O₂Te over the zone, without and with spin–orbit coupling, each started from r²SCAN, in our DFT code (5 atoms): 234 s on 16 vCPUs (Intel Xeon)."]}